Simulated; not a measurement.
{"formula": "Zr5S8", "space_group": "R-3m", "property": "electron–phonon coupling and superconductivity", "method": {"name": "An attempt at harmonic phonons and their coupling to the electrons by linear response in r²SCAN, without spin–orbit coupling", "program": "dft", "known_error": "In our tests, several metals that have been made had an imaginary phonon in PBEsol, and of the 48 that didn't, three had one in r²SCAN."}, "caution": "The crystal's structure or ground state is in some doubt; see the notes after the results.", "structure": {"cell": {"a": 7.28, "c": 17.972}, "sites": [["Zr", "3a", 0, 0, 0], ["Zr", "3b", 0, 0, 0.5], ["Zr", "9d", 0.5, 0, 0.5], ["S", "6c", 0, 0, 0.2473], ["S", "18h", 0.1649, 0.8351, 0.5854]], "relaxed_in": "r²SCAN", "starting_structure": "a guess, made by putting other elements into another crystal's structure, and relaxing or resizing it with learned potentials"}, "values": {"electron_phonon_coupling_lambda": null, "superconducting_temperature_K": null}, "ground_state": {"method": "r²SCAN", "program": "dft", "energy_above_hull_meV_per_atom": 0, "magnetic_order": "none"}, "notes_on_the_results": {"notes": ["No value is given. In r²SCAN it has an imaginary harmonic phonon, of 9.2i meV at q = (0.33, 0.33, 0) in the reciprocal axes of the cell that is given. The crystal may distort, or be held by its atoms' own motion, or the functional may be wrong. In that phonon, Zr has 78% of the atoms' mean square displacement and S 22%. That displacement is 53% in the plane of a and b and 47% along c. Of the mean square motion between Zr and its nearest neighbours (S), 19% is along the bonds and the rest across them.", "The remaining notes are on the crystal's structure and ground state.", "Learned potentials relaxed some other structures of this formula and put them higher, and DFT didn't calculate them, so one may still be lower."]}, "run_times": {"this_property": ["r²SCAN single point, 2 runs (13 atoms): 9 s (50 k-points) and 11 s (7×7×7 k-mesh) on 4 vCPUs.", "r²SCAN relaxation (13 atoms, 5×5×5 k-mesh, 2 steps): 6 s on 16 vCPUs (Intel Xeon).", "r²SCAN DFPT electron–phonon coupling with its ground state, Boltzmann resistivity and Eliashberg equations, stopped early after an imaginary phonon (13 atoms, 243 k-points, 9-point q-mesh): 4.4 min on 60 vCPUs (Intel Xeon).", "Together these used 4.5 vCPU-hours."]}}